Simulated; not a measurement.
{"formula": "Ta7In", "space_group": "Cmmm", "property": "Bader charges", "method": {"name": "r²SCAN, with Bader's analysis of the density", "program": "our DFT code", "known_error": "In our tests on over 100 crystals, our DFT code's and VASP's mean charges of an element differed by 0.01 e in the median, and by about 0.3 e at most, in perchlorates, where our DFT code's match a calculation with all the electrons."}, "notes": ["Sites are numbered by element in the order of the structure's list, and are given only where an element's atoms differ by 0.05 e or more.", "A Bader charge is not an oxidation state: in a salt it's usually smaller, and in an alloy it also counts how the atoms share the space.", "Our own script averages the atoms' charges, and gives any maximum of the density on a bond between two like atoms of a non-metal or metalloid to those atoms.", "Electrons between the atoms, as in an electride, count as an atom's unless the density has a maximum there.", "The values leave out spin–orbit coupling."], "values": {"mean_charges_e": {"Ta": 0.09, "In": -0.62}, "charges_of_unlike_sites_e": {"Ta1": 0.03, "Ta2": 0.06, "Ta3": 0.12}, "mean_basin_volumes_Å3": {"Ta": 18.0, "In": 21.1}}, "structure": {"cell": {"a": 6.612, "b": 13.126, "c": 3.395}, "sites": [["Ta", "2a", 0, 0, 0], ["Ta", "4i", 0, 0.2564, 0], ["Ta", "8q", 0.2315, 0.13, 0.5], ["In", "2b", 0.5, 0, 0]], "relaxed_in": "r²SCAN", "starting_structure": "a guess, made by putting other elements into another crystal's structure, and relaxing or resizing it with learned potentials"}, "ground_state": {"method": "r²SCAN", "program": "our DFT code", "energy_above_hull_meV_per_atom": 0, "magnetic_order": "none"}, "run_times": {"this_property": ["Our DFT code, r²SCAN single point with Bader charges (8 atoms, 576 k-points): 49 s on 4 vCPUs (AMD EPYC)."]}}